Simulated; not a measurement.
{"material": "Cmcm MgTi₂O₅(110) on P2/c InNbO₄(010)", "family": "junctions of semiconductors and insulators", "design": {"substrate": "InNbO4", "film": "MgTi2O5", "fit": 1}, "method": "One abrupt interface between two stoichiometric slabs in vacuum, at 0 K, with the film strained to the substrate. Indices are on the axes of each space group's standard setting. Each crystal was relaxed beforehand in r²SCAN+rVV10 in VASP. The learned potential PET-MAD ranked its faces and endings, and with D3 chose the arrangement, and but for magnetic metals and some other magnets set the film's thinning and inner displacements and each slab's far face, which DFT holds as they are. r²SCAN+rVV10 in our DFT code (PAW, 480 eV, dipole correction) relaxed up to 6 Å on each side of the interface, and the same atoms of each slab alone, for up to three pairs of endings. The values are those of the pair with the highest work of separation less the cost of its two cuts, which is the potential's less what the bare slabs gain in DFT. Band edges are those of the unstrained bulk crystals in HSE06, plus any spin–orbit shift from r²SCAN in VASP, lined up by the atoms' potentials in each slab's middle, and followed to the interface along any field there.", "check_against_measurements": {"summary": "The valence offsets were compared with published measurements on 103 pairs, whatever face was measured, and the conduction offsets on 40, many of them derived from measured gaps. They were 0.91 and 0.93 eV off (root mean square). Half of the valence offsets were within 0.38 eV, but 19 missed by over 1 eV, and the worst by 3.9 eV. Sorted afterwards, those with a face that is said to be made neutral by a partly filled plane, or with a warning of a field, did no better than predicting no change, and those with a gap of over 6 eV were about 1.2 eV off. The work and the dipole are unchecked. About a fifth of the library was added after this comparison: most of its magnets, ordered alloys and semimetals, every crystal of over 24 atoms, and those with Pr, Nd or a noble gas.", "properties": {"valence offset": {"bar": "missed, with a mean error in a change of 0.92 eV, against a bar of 0.35 and 1.76 for predicting no change", "least_change_taken_as_resolved": "0.95 eV"}, "conduction offset": {"bar": "missed, with a mean error in a change of 0.70 eV, against a bar of 0.35 and 1.42 for predicting no change", "least_change_taken_as_resolved": "0.95 eV"}}}, "known_limit": "Our DFT code often warns that a k-mesh, which is shifted off Γ, lacks the crystal's symmetry. For 107 bulk crystals with that warning, the HSE06 gaps were within 0.1 eV of VASP's. Its effect on the slabs is untested.", "warnings": ["Nothing tests how far the two crystals would react in time, or whether this interface could be grown. Other faces, endings or oxygen contents can give very different values."], "substrate": {"formula": "InNbO4", "space_group": "P2/c", "lattice_lengths_A": [4.849, 5.783, 5.146], "face": "(010)", "cells_in_the_ending": 1, "outer_planes_before_relaxing": "O₂, In at 0.4 Å, Nb at 1.2 Å, O₂ at 1.6 Å", "on_the_relaxed_bare_face": "each element's outermost atom lies at a depth of 0.0 Å for O, 0.6 Å for In and 1.1 Å for Nb", "hse06_gap_eV": 4.87, "r2scan_rvv10_gap_without_spin_orbit_coupling_eV": 3.82, "spin_orbit_coupling_included": true, "bare_ionisation_energy_eV": 8.01, "bare_electron_affinity_eV": 3.14}, "film": {"formula": "MgTi2O5", "space_group": "Cmcm", "lattice_lengths_A": [3.732, 9.705, 9.969], "face": "(110)", "cells_in_the_ending": 1, "outer_planes_before_relaxing": "O₂, MgTi₂O at 0.5 Å, O₂ at 0.9 Å, O₂ at 1.3 Å", "on_the_relaxed_bare_face": "each element's outermost atom lies at a depth of 0.0 Å for O, 0.4 Å for Mg and 0.7 Å for Ti", "note": "The lattice lengths are the unstrained crystal's, and the bare levels the strained film's.", "hse06_gap_eV": 4.45, "r2scan_rvv10_gap_without_spin_orbit_coupling_eV": 3.23, "spin_orbit_coupling_included": false, "bare_ionisation_energy_eV": 7.7, "bare_electron_affinity_eV": 3.25}, "fit": "1 cell of MgTi₂O₅(110) on 2 of InNbO₄(010), with [1-10] along [001], in 49.9 Å² and 192 atoms; the film is strained by −0.7% and −3.1% in the plane and +1.7% along its normal", "values": {"valence_offset_eV": 0.28, "conduction_offset_eV": -0.14, "work_of_separation_J_per_m2": 1.34, "shortest_distance_across_A": 2.04, "interface_dipole_eV": -0.02, "alignment": "between types I and II, as the two conduction edges are nearly level"}, "standard_errors": {}, "definitions": {"valence_offset_eV": "The film's valence edge less the substrate's.", "conduction_offset_eV": "The film's conduction edge less the substrate's.", "work_of_separation_J_per_m2": "The energy to part the interface into two relaxed slabs, with the film still strained.", "shortest_distance_across_A": "The shortest distance between an atom of the substrate and one of the film.", "interface_dipole_eV": "How far joining raises the film's levels against the substrate's, from where a common vacuum level puts them."}, "search": ["the learned potential PET-MAD, with D3's dispersion, relaxed 32 placings, and has a work of separation of 1.38 J/m² for this one", "InNbO₄ ends, before relaxing and in one cell of its face, in O₂, In at 0.4 Å, Nb at 1.2 Å, O₂ at 1.6 Å", "MgTi₂O₅ ends, before relaxing and in one cell of its face, in O₂, MgTi₂O at 0.5 Å, O₂ at 0.9 Å, O₂ at 1.3 Å"], "other_endings": [], "bonding": "shortest distance across 2.04 Å (Mg–O, the film's atom first); contacts within 1.17 times their covalent radii and 0.7 Å of both atoms' shortest: Mg–O 2.0 per nm² at 2.04 Å, O–In 4.0 per nm² at 2.07–2.12 Å, Ti–O 4.0 per nm² at 2.20–2.25 Å", "structure": {"cell_A": [[0.092, 5.145, 0.0], [-9.698, 0.0, 0.0], [0.0, 0.0, 57.6]], "symbols": "O O In Nb O O O O Nb In O O O O In Nb O O O O Nb In O O O O In Nb O O O O Nb In O O O O In Nb O O O O Nb In O O O O In Nb O O O O Nb In O O O O In Nb O O O O Nb In O O O O In Nb O O O O Nb In O O O O In Nb O O O O Nb In O O O O O Mg Ti Ti O O O O Ti Ti Mg O O O O O O Mg Ti Ti O O O O Ti Ti Mg O O O O O O Mg Ti Ti O O O O Ti Ti Mg O O O O O O Mg Ti Ti O O O O Ti Ti Mg O O O O O O Mg Ti Ti O O O O Ti Ti Mg O O O O O O Mg Ti Ti O O O O Ti Ti Mg O O O", "substrate_atoms": 96, "positions_from_the_learned_potential_A": [[-3.55, 2.28, 7.25], [-1.26, 0.3, 7.25], [0.06, 3.87, 7.84], [-2.41, 1.29, 8.35], [-3.4, 4.9, 8.91], [-1.32, 2.83, 8.91], [-1.36, 0.29, 10.05], [-3.44, 2.29, 10.05], [-2.35, 3.86, 10.54], [-9.68, 1.29, 11.29], [-1.11, 3.07, 11.7], [-3.6, 4.65, 11.69], [-3.64, 2.07, 13.03], [-1.16, 0.51, 13.03], [0.07, 3.86, 13.41], [-2.4, 1.29, 14.21], [-3.38, 4.83, 14.66], [-1.33, 2.89, 14.66], [-1.37, 0.31, 15.83], [-3.43, 2.26, 15.83], [-2.36, 3.86, 16.28], [0.02, 1.29, 17.08], [-1.11, 3.08, 17.46], [-3.6, 4.64, 17.46], [-3.64, 2.07, 18.82], [-1.16, 0.51, 18.82], [0.07, 3.86, 19.19], [-2.4, 1.29, 20.0], [-3.38, 4.83, 20.44], [-1.33, 2.89, 20.44], [-1.37, 0.31, 21.62], [-3.43, 2.26, 21.62], [-2.36, 3.86, 22.06], [0.02, 1.29, 22.87], [-1.11, 3.08, 23.24], [-3.6, 4.64, 23.24], [-3.64, 2.06, 24.65], [-1.16, 0.51, 24.65], [0.04, 3.84, 24.97], [-2.4, 1.27, 25.83], [-3.34, 4.79, 26.23], [-1.32, 2.87, 26.31], [-1.4, 0.33, 27.52], [-3.41, 2.19, 27.53], [-2.38, 3.85, 27.91], [-9.66, 1.37, 28.62], [-1.16, 3.21, 29.21], [-3.76, 4.54, 28.97], [-8.4, 2.28, 7.25], [-6.11, 0.3, 7.25], [-4.78, 3.87, 7.84], [-7.26, 1.29, 8.35], [-8.25, 4.9, 8.91], [-6.17, 2.83, 8.91], [-6.21, 0.29, 10.05], [-8.29, 2.29, 10.05], [-7.2, 3.86, 10.54], [-4.83, 1.29, 11.29], [-5.96, 3.07, 11.7], [-8.45, 4.65, 11.69], [-8.49, 2.07, 13.03], [-6.01, 0.51, 13.03], [-4.78, 3.86, 13.41], [-7.25, 1.29, 14.21], [-8.23, 4.83, 14.66], [-6.18, 2.89, 14.66], [-6.22, 0.31, 15.83], [-8.28, 2.26, 15.83], [-7.2, 3.86, 16.28], [-4.83, 1.29, 17.08], [-5.96, 3.08, 17.46], [-8.45, 4.64, 17.46], [-8.49, 2.07, 18.82], [-6.01, 0.51, 18.82], [-4.78, 3.86, 19.19], [-7.25, 1.29, 20.0], [-8.23, 4.83, 20.44], [-6.18, 2.89, 20.44], [-6.22, 0.31, 21.62], [-8.28, 2.26, 21.62], [-7.2, 3.86, 22.06], [-4.83, 1.29, 22.87], [-5.96, 3.08, 23.24], [-8.45, 4.64, 23.24], [-8.52, 2.07, 24.58], [-6.01, 0.49, 24.52], [-4.76, 3.87, 24.95], [-7.25, 1.26, 25.71], [-8.23, 4.83, 26.15], [-6.16, 2.86, 26.13], [-6.12, 0.29, 27.22], [-8.28, 2.27, 27.38], [-7.12, 3.84, 27.74], [-4.93, 1.27, 28.62], [-6.0, 3.04, 28.97], [-8.13, 4.85, 28.9], [-0.74, 1.73, 50.35], [-4.5, 1.73, 50.35], [-7.45, 2.58, 50.17], [-2.6, 2.64, 49.99], [-5.69, 3.11, 49.66], [-9.21, 3.1, 49.66], [-1.25, 4.09, 49.73], [-3.91, 4.07, 49.73], [-8.74, 4.8, 49.08], [-6.08, 4.82, 49.1], [-4.43, 0.49, 48.93], [-0.85, 0.49, 48.93], [-7.49, 0.97, 48.53], [-2.64, 1.25, 48.52], [-9.22, 2.14, 48.13], [-5.72, 2.14, 48.13], [-0.8, 0.24, 46.87], [-4.48, 0.23, 46.88], [-7.48, 1.06, 46.52], [-2.62, 1.25, 46.5], [-5.67, 1.85, 46.18], [-9.27, 1.84, 46.19], [-1.31, 2.66, 45.94], [-3.91, 2.63, 45.92], [-8.75, 3.44, 45.52], [-6.13, 3.47, 45.54], [-4.35, 4.26, 45.27], [-0.79, 4.25, 45.26], [-7.42, 4.84, 45.04], [-2.57, 5.05, 44.97], [-9.33, 0.75, 44.64], [-5.68, 0.74, 44.65], [-0.75, 4.04, 43.33], [-4.4, 4.05, 43.32], [-7.42, 4.88, 43.01], [-2.58, 5.1, 42.93], [-5.73, 0.54, 42.7], [-9.3, 0.54, 42.71], [-1.34, 1.32, 42.37], [-3.95, 1.34, 42.43], [-8.77, 2.15, 42.06], [-6.16, 2.13, 42.0], [-4.38, 2.93, 41.73], [-0.81, 2.93, 41.72], [-7.45, 3.51, 41.5], [-2.6, 3.73, 41.43], [-9.27, 4.57, 41.1], [-5.61, 4.56, 41.11], [-0.78, 2.72, 39.79], [-4.43, 2.73, 39.78], [-7.45, 3.56, 39.46], [-2.6, 3.78, 39.39], [-5.67, 4.36, 39.16], [-9.23, 4.36, 39.17], [-1.27, 5.14, 38.83], [-3.98, 0.01, 38.89], [-8.8, 0.82, 38.52], [-6.18, 0.81, 38.46], [-4.4, 1.6, 38.18], [-0.83, 1.6, 38.18], [-7.47, 2.19, 37.95], [-2.62, 2.4, 37.88], [-9.29, 3.25, 37.56], [-5.64, 3.24, 37.56], [-0.8, 1.39, 36.24], [-4.45, 1.4, 36.24], [-7.47, 2.23, 35.92], [-2.62, 2.45, 35.85], [-5.7, 3.03, 35.61], [-9.24, 3.03, 35.62], [-1.3, 3.83, 35.34], [-3.92, 3.79, 35.23], [-8.73, 4.64, 34.99], [-6.14, 4.67, 35.0], [-4.46, 0.28, 34.62], [-0.88, 0.27, 34.67], [-7.52, 0.86, 34.39], [-2.68, 1.08, 34.34], [-9.28, 1.93, 34.05], [-5.67, 1.93, 33.99], [-0.76, 0.06, 32.8], [-4.54, 0.14, 32.67], [-7.55, 0.96, 32.3], [-2.75, 1.26, 32.33], [-5.78, 1.76, 32.04], [-9.36, 1.75, 32.11], [-1.37, 2.63, 32.12], [-4.03, 2.43, 31.26], [-8.85, 3.26, 31.22], [-6.18, 3.47, 31.73], [-4.42, 4.22, 31.02], [-0.93, 4.14, 31.21], [-7.5, 4.68, 30.82], [-2.61, 4.86, 31.07], [-0.06, 0.69, 30.57], [-5.77, 0.53, 30.42]], "relaxed_positions_A": [[-3.55, 2.28, 7.25], [-1.26, 0.3, 7.25], [0.06, 3.87, 7.84], [-2.41, 1.29, 8.35], [-3.4, 4.9, 8.91], [-1.32, 2.83, 8.91], [-1.36, 0.29, 10.05], [-3.44, 2.29, 10.05], [-2.35, 3.86, 10.54], [-9.68, 1.29, 11.29], [-1.11, 3.07, 11.7], [-3.6, 4.65, 11.69], [-3.64, 2.07, 13.03], [-1.16, 0.51, 13.03], [0.07, 3.86, 13.41], [-2.4, 1.29, 14.21], [-3.38, 4.83, 14.66], [-1.33, 2.89, 14.66], [-1.37, 0.31, 15.83], [-3.43, 2.26, 15.83], [-2.36, 3.86, 16.28], [0.02, 1.29, 17.08], [-1.11, 3.08, 17.46], [-3.6, 4.64, 17.46], [-3.64, 2.07, 18.82], [-1.16, 0.51, 18.82], [0.07, 3.86, 19.19], [-2.4, 1.29, 20.0], [-3.38, 4.83, 20.44], [-1.33, 2.89, 20.44], [-1.37, 0.31, 21.62], [-3.43, 2.26, 21.62], [-2.36, 3.86, 22.06], [0.02, 1.29, 22.87], [-1.11, 3.08, 23.24], [-3.6, 4.64, 23.24], [-3.63, 2.06, 24.65], [-1.16, 0.51, 24.64], [0.04, 3.84, 24.98], [-2.41, 1.27, 25.83], [-3.34, 4.79, 26.23], [-1.31, 2.86, 26.32], [-1.39, 0.32, 27.52], [-3.41, 2.18, 27.52], [-2.38, 3.84, 27.92], [-9.67, 1.36, 28.63], [-1.17, 3.2, 29.22], [-3.75, 4.54, 28.98], [-8.4, 2.28, 7.25], [-6.11, 0.3, 7.25], [-4.78, 3.87, 7.84], [-7.26, 1.29, 8.35], [-8.25, 4.9, 8.91], [-6.17, 2.83, 8.91], [-6.21, 0.29, 10.05], [-8.29, 2.29, 10.05], [-7.2, 3.86, 10.54], [-4.83, 1.29, 11.29], [-5.96, 3.07, 11.7], [-8.45, 4.65, 11.69], [-8.49, 2.07, 13.03], [-6.01, 0.51, 13.03], [-4.78, 3.86, 13.41], [-7.25, 1.29, 14.21], [-8.23, 4.83, 14.66], [-6.18, 2.89, 14.66], [-6.22, 0.31, 15.83], [-8.28, 2.26, 15.83], [-7.2, 3.86, 16.28], [-4.83, 1.29, 17.08], [-5.96, 3.08, 17.46], [-8.45, 4.64, 17.46], [-8.49, 2.07, 18.82], [-6.01, 0.51, 18.82], [-4.78, 3.86, 19.19], [-7.25, 1.29, 20.0], [-8.23, 4.83, 20.44], [-6.18, 2.89, 20.44], [-6.22, 0.31, 21.62], [-8.28, 2.26, 21.62], [-7.2, 3.86, 22.06], [-4.83, 1.29, 22.87], [-5.96, 3.08, 23.24], [-8.45, 4.64, 23.24], [-8.52, 2.07, 24.58], [-6.02, 0.49, 24.52], [-4.77, 3.88, 24.96], [-7.25, 1.26, 25.72], [-8.24, 4.83, 26.16], [-6.16, 2.85, 26.13], [-6.12, 0.28, 27.22], [-8.29, 2.26, 27.38], [-7.12, 3.84, 27.75], [-4.93, 1.25, 28.63], [-5.99, 3.04, 28.96], [-8.11, 4.86, 28.92], [-0.75, 1.73, 50.37], [-4.51, 1.73, 50.37], [-7.46, 2.59, 50.2], [-2.61, 2.65, 50.02], [-5.7, 3.11, 49.69], [-9.22, 3.11, 49.69], [-1.26, 4.1, 49.76], [-3.92, 4.08, 49.75], [-8.75, 4.81, 49.1], [-6.09, 4.83, 49.12], [-4.44, 0.49, 48.96], [-0.86, 0.5, 48.96], [-7.5, 0.98, 48.56], [-2.64, 1.26, 48.55], [-9.23, 2.14, 48.16], [-5.72, 2.14, 48.16], [-0.8, 0.25, 46.9], [-4.49, 0.24, 46.91], [-7.49, 1.06, 46.54], [-2.63, 1.26, 46.53], [-5.68, 1.85, 46.21], [-9.27, 1.85, 46.22], [-1.32, 2.67, 45.97], [-3.92, 2.64, 45.94], [-8.75, 3.45, 45.54], [-6.13, 3.47, 45.56], [-4.36, 4.26, 45.3], [-0.79, 4.26, 45.29], [-7.43, 4.84, 45.07], [-2.58, 5.06, 45.0], [-9.34, 0.76, 44.67], [-5.69, 0.75, 44.68], [-0.76, 4.05, 43.36], [-4.41, 4.06, 43.35], [-7.43, 4.89, 43.03], [-2.58, 5.11, 42.96], [-5.74, 0.55, 42.73], [-9.31, 0.54, 42.74], [-1.35, 1.32, 42.4], [-3.96, 1.34, 42.46], [-8.78, 2.16, 42.09], [-6.16, 2.14, 42.03], [-4.38, 2.94, 41.75], [-0.82, 2.93, 41.75], [-7.45, 3.52, 41.52], [-2.6, 3.74, 41.45], [-9.27, 4.58, 41.13], [-5.62, 4.57, 41.13], [-0.78, 2.72, 39.81], [-4.44, 2.73, 39.81], [-7.45, 3.56, 39.49], [-2.61, 3.78, 39.42], [-5.67, 4.37, 39.19], [-9.24, 4.36, 39.2], [-1.28, 5.14, 38.85], [-3.98, 0.02, 38.91], [-8.8, 0.83, 38.55], [-6.19, 0.81, 38.49], [-4.41, 1.61, 38.21], [-0.84, 1.61, 38.2], [-7.48, 2.19, 37.98], [-2.63, 2.41, 37.91], [-9.3, 3.25, 37.58], [-5.64, 3.25, 37.59], [-0.81, 1.4, 36.27], [-4.46, 1.41, 36.27], [-7.48, 2.24, 35.95], [-2.63, 2.46, 35.87], [-5.7, 3.05, 35.65], [-9.25, 3.04, 35.65], [-1.31, 3.83, 35.36], [-3.92, 3.8, 35.27], [-8.74, 4.64, 35.01], [-6.15, 4.67, 35.02], [-4.46, 0.29, 34.66], [-0.88, 0.28, 34.7], [-7.53, 0.88, 34.41], [-2.68, 1.08, 34.37], [-9.29, 1.93, 34.08], [-5.68, 1.93, 34.02], [-0.78, 0.08, 32.81], [-4.54, 0.13, 32.71], [-7.55, 0.97, 32.32], [-2.74, 1.26, 32.36], [-5.78, 1.77, 32.08], [-9.37, 1.76, 32.14], [-1.38, 2.63, 32.13], [-4.03, 2.44, 31.33], [-8.86, 3.29, 31.26], [-6.19, 3.47, 31.72], [-4.41, 4.23, 31.06], [-0.93, 4.16, 31.24], [-7.5, 4.69, 30.85], [-2.62, 4.87, 31.08], [-0.05, 0.7, 30.59], [-5.76, 0.54, 30.45]], "largest_force_eV_per_A": 0.021}, "run_times": ["structure search with the learned potential PET-MAD and D3 (192 atoms): 558 s on 16 vCPUs (AMD EPYC).", "r²SCAN+rVV10 potentials and edges of a bulk crystal in our DFT code, 2 runs (12 to 16 atoms): 7 to 15 s each on 16 vCPUs (AMD EPYC, Intel Xeon).", "HSE06 band edges of a bulk crystal in our DFT code, 2 runs (12 to 16 atoms): 10 to 21 s each on 16 vCPUs (AMD EPYC, Intel Xeon).", "r²SCAN+rVV10 relaxation of a slab in our DFT code, 3 runs (96 to 192 atoms): 79 to 521 s each on 16 vCPUs (AMD EPYC, Intel Xeon).", "r²SCAN+rVV10 single point of a slab in our DFT code, 3 runs (96 to 192 atoms): 28 to 135 s each on 16 vCPUs (AMD EPYC)."]}